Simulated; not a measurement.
{"material": "P6₃/mmc WS₂(0001) on P-4m2 Si₃Ge(112) [diamond structure (110)]", "family": "junctions of semiconductors and insulators", "design": {"substrate": "Si3Ge", "film": "WS2", "fit": 1}, "method": "One abrupt interface between two stoichiometric slabs in vacuum, at 0 K, with the film strained to the substrate. Indices are on the axes of each space group's standard setting. Each crystal was relaxed beforehand in r²SCAN+rVV10 in VASP. The learned potential PET-MAD ranked its faces and endings, and with D3 chose the arrangement, and but for magnetic metals and some other magnets set the film's thinning and inner displacements and each slab's far face, which DFT holds as they are. r²SCAN+rVV10 in our DFT code (PAW, 480 eV, dipole correction) relaxed up to 6 Å on each side of the interface, and the same atoms of each slab alone, for up to three pairs of endings. The values are those of the pair with the highest work of separation less the cost of its two cuts, which is the potential's less what the bare slabs gain in DFT. Band edges are those of the unstrained bulk crystals in HSE06, plus any spin–orbit shift from r²SCAN in VASP, lined up by the atoms' potentials in each slab's middle, and followed to the interface along any field there.", "check_against_measurements": {"summary": "The valence offsets were compared with published measurements on 103 pairs, whatever face was measured, and the conduction offsets on 40, many of them derived from measured gaps. They were 0.91 and 0.93 eV off (root mean square). Half of the valence offsets were within 0.38 eV, but 19 missed by over 1 eV, and the worst by 3.9 eV. Sorted afterwards, those with a face that is said to be made neutral by a partly filled plane, or with a warning of a field, did no better than predicting no change, and those with a gap of over 6 eV were about 1.2 eV off. The work and the dipole are unchecked. About a fifth of the library was added after this comparison: most of its magnets, ordered alloys and semimetals, every crystal of over 24 atoms, and those with Pr, Nd or a noble gas.", "properties": {"valence offset": {"bar": "missed, with a mean error in a change of 0.92 eV, against a bar of 0.35 and 1.76 for predicting no change", "least_change_taken_as_resolved": "0.95 eV"}, "conduction offset": {"bar": "missed, with a mean error in a change of 0.70 eV, against a bar of 0.35 and 1.42 for predicting no change", "least_change_taken_as_resolved": "0.95 eV"}}}, "warnings": ["Si₃Ge is a small ordered cell, which stands for a crystal whose mixed atoms are usually disordered. Its gap and band edges may differ from a random one's by a few tenths of an eV.", "Nothing tests how far the two crystals would react in time, or whether this interface could be grown. Other faces, endings or oxygen contents can give very different values."], "caution": "Some of these results are doubtful; see the notes after them.", "substrate": {"formula": "Si3Ge", "space_group": "P-4m2", "lattice_lengths_A": [3.868, 3.868, 5.496], "face": "(112)", "cells_in_the_ending": 1, "outer_planes_before_relaxing": "Si₃Ge, Si₃Ge at 2.0 Å", "on_the_relaxed_bare_face": "each element's outermost atom lies at a depth of 0.0 Å for Ge and 0.3 Å for Si", "hse06_gap_eV": 0.82, "r2scan_rvv10_gap_without_spin_orbit_coupling_eV": 0.47, "spin_orbit_coupling_included": true, "bare_ionisation_energy_eV": 5.23, "bare_electron_affinity_eV": 4.4}, "film": {"formula": "WS2", "space_group": "P6_3/mmc", "lattice_lengths_A": [3.167, 3.167, 12.419], "face": "(0001)", "cells_in_the_ending": 1, "outer_planes_before_relaxing": "S, W at 1.6 Å", "on_the_relaxed_bare_face": "each element's outermost atom lies at a depth of 0.0 Å for S and 1.6 Å for W", "note": "The lattice lengths are the unstrained crystal's, and the bare levels the strained film's.", "hse06_gap_eV": 1.5, "r2scan_rvv10_gap_without_spin_orbit_coupling_eV": 1.11, "spin_orbit_coupling_included": true, "bare_ionisation_energy_eV": 5.39, "bare_electron_affinity_eV": 3.88}, "fit": "10 cells of WS₂(0001) on 2 of Si₃Ge(112), with [1-100] along [1-10], in 84.8 Å² and 224 atoms; the film is strained by −0.3% and −2.1% in the plane and +1.1% along its normal", "values": {"valence_offset_eV": -0.13, "conduction_offset_eV": 0.55, "work_of_separation_J_per_m2": 0.27, "shortest_distance_across_A": 3.19, "interface_dipole_eV": 0.03, "alignment": "between types I and II, as the two valence edges are nearly level"}, "standard_errors": {}, "definitions": {"valence_offset_eV": "The film's valence edge less the substrate's.", "conduction_offset_eV": "The film's conduction edge less the substrate's.", "work_of_separation_J_per_m2": "The energy to part the interface into two relaxed slabs, with the film still strained.", "shortest_distance_across_A": "The shortest distance between an atom of the substrate and one of the film.", "interface_dipole_eV": "How far joining raises the film's levels against the substrate's, from where a common vacuum level puts them."}, "search": ["the learned potential PET-MAD, with D3's dispersion, relaxed 32 placings, and has a work of separation of 0.37 J/m² for this one", "Si₃Ge ends, before relaxing and in one cell of its face, in Si₃Ge, Si₃Ge at 2.0 Å", "WS₂ ends, before relaxing and in one cell of its face, in S, W at 1.6 Å", "Si₃Ge's indices are on its ordered cell's axes, and its (112) is the (110) face of its parent diamond structure", "the far face of Si₃Ge, away from the interface, is capped with hydrogen, which the count of atoms includes"], "other_endings": [], "bonding": "shortest distance across 3.19 Å (S–Ge, the film's atom first); contacts within 1.17 times their covalent radii and 0.7 Å of both atoms' shortest: none", "structure": {"cell_A": [[5.47, 0.0, 0.0], [0.0, 15.509, 0.0], [0.0, 0.0, 60.48]], "symbols": "Si Ge Si Si Si Ge Si Si Si Ge Si Si Si Ge Si Si Si Ge Si Si Si Ge Si Si Si Ge Si Si Si Ge Si Si Si Ge Si Si Si Ge Si Si Si Ge Si Si Si Ge Si Si H H H H Si Ge Si Si Si Ge Si Si Si Ge Si Si Si Ge Si Si Si Ge Si Si Si Ge Si Si Si Ge Si Si Si Ge Si Si Si Ge Si Si Si Ge Si Si Si Ge Si Si Si Ge Si Si H H H H S W S S W S S W S S W S S W S S W S S W S S W S S W S S W S S W S S W S S W S S W S S W S S W S S W S S W S S W S S W S S W S S W S S W S S W S S W S S W S S W S S W S S W S S W S S W S S W S S W S S W S S W S S W S S W S S W S S W S S W S", "substrate_atoms": 104, "positions_from_the_learned_potential_A": [[1.41, 3.8, 7.75], [2.72, 5.78, 7.77], [2.72, 1.87, 7.78], [1.35, 7.72, 7.79], [4.11, 1.85, 9.67], [0.01, 3.82, 9.68], [5.47, 7.69, 9.7], [4.1, 5.77, 9.71], [1.37, 7.66, 11.6], [2.73, 1.87, 11.62], [2.74, 5.75, 11.63], [1.37, 3.84, 11.65], [4.1, 5.72, 13.54], [0.0, 7.68, 13.56], [0.0, 3.8, 13.56], [4.1, 1.89, 13.58], [1.37, 3.79, 15.48], [2.74, 5.75, 15.5], [2.74, 1.88, 15.5], [1.37, 7.71, 15.52], [4.1, 1.86, 17.42], [0.0, 3.82, 17.44], [0.0, 7.7, 17.44], [4.1, 5.78, 17.46], [1.37, 7.69, 19.36], [2.74, 1.89, 19.38], [2.74, 5.77, 19.38], [1.37, 3.85, 19.4], [4.1, 5.76, 21.3], [0.0, 7.72, 21.31], [0.0, 3.84, 21.31], [4.1, 1.92, 21.33], [1.37, 3.83, 23.23], [2.74, 5.79, 23.25], [2.74, 1.91, 23.25], [1.37, 7.75, 23.27], [4.1, 1.89, 25.17], [0.0, 3.85, 25.2], [0.0, 7.72, 25.19], [4.1, 5.81, 25.22], [1.29, 7.69, 27.18], [2.67, 1.91, 27.11], [2.67, 5.79, 27.09], [1.3, 3.87, 27.24], [4.43, 5.76, 28.59], [0.23, 0.04, 29.37], [0.06, 3.86, 29.28], [4.47, 1.93, 28.64], [0.53, 3.8, 6.54], [3.62, 5.8, 6.53], [3.58, 1.84, 6.56], [0.48, 7.72, 6.57], [1.41, 11.55, 7.75], [2.72, 13.53, 7.77], [2.72, 9.62, 7.78], [1.35, 15.47, 7.79], [4.11, 9.61, 9.67], [0.01, 11.57, 9.68], [5.47, 15.44, 9.7], [4.1, 13.53, 9.71], [1.37, 15.42, 11.6], [2.73, 9.63, 11.62], [2.74, 13.5, 11.63], [1.37, 11.59, 11.65], [4.1, 13.48, 13.54], [0.0, 15.44, 13.56], [0.0, 11.56, 13.56], [4.1, 9.64, 13.58], [1.37, 11.55, 15.48], [2.74, 13.51, 15.5], [2.74, 9.63, 15.5], [1.37, 15.46, 15.52], [4.1, 9.62, 17.42], [0.0, 11.58, 17.44], [5.47, 15.45, 17.44], [4.1, 13.54, 17.46], [1.37, 15.44, 19.36], [2.74, 9.65, 19.38], [2.74, 13.52, 19.38], [1.37, 11.61, 19.4], [4.1, 13.51, 21.3], [0.0, 15.47, 21.31], [0.0, 11.6, 21.31], [4.1, 9.68, 21.33], [1.37, 11.58, 23.23], [2.74, 13.54, 23.25], [2.74, 9.67, 23.25], [1.37, 15.5, 23.27], [4.11, 9.64, 25.17], [0.03, 11.59, 25.22], [0.0, 15.48, 25.19], [4.12, 13.56, 25.22], [1.3, 15.45, 27.16], [2.73, 9.62, 27.15], [2.73, 13.57, 27.13], [1.43, 11.62, 27.2], [4.41, 13.64, 28.74], [0.22, 7.62, 29.39], [5.45, 11.61, 29.01], [4.43, 9.56, 28.79], [0.53, 11.55, 6.54], [3.62, 13.56, 6.53], [3.58, 9.59, 6.56], [0.48, 15.48, 6.57], [4.87, 5.45, 53.95], [3.96, 3.9, 52.38], [4.87, 5.45, 50.8], [3.96, 3.9, 47.75], [4.87, 5.45, 46.18], [3.96, 3.9, 44.6], [4.86, 5.45, 41.47], [3.95, 3.9, 39.9], [4.86, 5.45, 38.32], [3.93, 3.89, 35.25], [4.85, 5.43, 33.68], [3.93, 3.88, 32.11], [4.87, 8.55, 53.95], [3.96, 7.0, 52.38], [4.87, 8.55, 50.8], [3.96, 7.0, 47.75], [4.87, 8.55, 46.18], [3.96, 7.0, 44.6], [4.86, 8.56, 41.47], [3.95, 7.01, 39.9], [4.86, 8.56, 38.32], [3.94, 6.98, 35.26], [4.86, 8.54, 33.7], [3.93, 6.99, 32.12], [2.14, 7.0, 53.95], [1.22, 5.45, 52.38], [2.14, 7.0, 50.8], [1.22, 5.45, 47.75], [2.14, 7.0, 46.18], [1.22, 5.45, 44.6], [2.13, 7.01, 41.47], [1.21, 5.45, 39.9], [2.13, 7.0, 38.32], [1.2, 5.43, 35.26], [2.12, 6.99, 33.69], [1.21, 5.44, 32.1], [4.87, 11.65, 53.95], [3.96, 10.1, 52.38], [4.87, 11.65, 50.8], [3.96, 10.11, 47.75], [4.87, 11.66, 46.18], [3.96, 10.11, 44.6], [4.86, 11.66, 41.47], [3.95, 10.11, 39.9], [4.86, 11.66, 38.32], [3.94, 10.08, 35.28], [4.86, 11.64, 33.7], [3.94, 10.09, 32.12], [2.14, 10.1, 53.95], [1.22, 8.55, 52.38], [2.14, 10.1, 50.8], [1.22, 8.55, 47.75], [2.14, 10.11, 46.18], [1.22, 8.55, 44.6], [2.13, 10.11, 41.47], [1.21, 8.56, 39.9], [2.13, 10.11, 38.32], [1.21, 8.53, 35.28], [2.12, 10.09, 33.71], [1.21, 8.55, 32.14], [4.87, 14.75, 53.95], [3.96, 13.2, 52.38], [4.87, 14.75, 50.8], [3.96, 13.21, 47.75], [4.87, 14.76, 46.18], [3.96, 13.21, 44.6], [4.86, 14.76, 41.47], [3.95, 13.21, 39.9], [4.86, 14.76, 38.32], [3.95, 13.19, 35.28], [4.86, 14.74, 33.7], [3.94, 13.19, 32.13], [2.14, 13.2, 53.95], [1.22, 11.65, 52.38], [2.14, 13.2, 50.8], [1.22, 11.66, 47.75], [2.14, 13.21, 46.18], [1.22, 11.66, 44.6], [2.13, 13.21, 41.47], [1.21, 11.66, 39.9], [2.13, 13.21, 38.32], [1.2, 11.64, 35.29], [2.12, 13.18, 33.71], [1.2, 11.64, 32.13], [4.87, 2.35, 53.95], [3.96, 0.79, 52.38], [4.87, 2.35, 50.8], [3.96, 0.8, 47.75], [4.87, 2.35, 46.18], [3.96, 0.8, 44.6], [4.86, 2.35, 41.47], [3.95, 0.8, 39.9], [4.86, 2.35, 38.32], [3.94, 0.79, 35.26], [4.86, 2.33, 33.68], [3.94, 0.78, 32.12], [2.14, 0.79, 53.95], [1.22, 14.75, 52.38], [2.14, 0.8, 50.8], [1.22, 14.76, 47.75], [2.14, 0.8, 46.18], [1.22, 14.76, 44.6], [2.13, 0.8, 41.47], [1.21, 14.76, 39.9], [2.13, 0.8, 38.32], [1.21, 14.74, 35.28], [2.12, 0.78, 33.69], [1.22, 14.72, 32.14], [2.14, 3.9, 53.95], [1.22, 2.35, 52.38], [2.14, 3.9, 50.8], [1.22, 2.35, 47.75], [2.14, 3.9, 46.18], [1.22, 2.35, 44.6], [2.13, 3.9, 41.47], [1.21, 2.35, 39.9], [2.13, 3.9, 38.32], [1.2, 2.34, 35.26], [2.11, 3.88, 33.68], [1.21, 2.33, 32.1]], "relaxed_positions_A": [[1.41, 3.8, 7.75], [2.72, 5.78, 7.77], [2.72, 1.87, 7.78], [1.35, 7.72, 7.79], [4.11, 1.85, 9.67], [0.01, 3.82, 9.68], [5.47, 7.69, 9.7], [4.1, 5.77, 9.71], [1.37, 7.66, 11.6], [2.73, 1.87, 11.62], [2.74, 5.75, 11.63], [1.37, 3.84, 11.65], [4.1, 5.72, 13.54], [0.0, 7.68, 13.56], [0.0, 3.8, 13.56], [4.1, 1.89, 13.58], [1.37, 3.79, 15.48], [2.74, 5.75, 15.5], [2.74, 1.88, 15.5], [1.37, 7.71, 15.52], [4.1, 1.86, 17.42], [0.0, 3.82, 17.44], [0.0, 7.7, 17.44], [4.1, 5.78, 17.46], [1.37, 7.69, 19.36], [2.74, 1.89, 19.38], [2.74, 5.77, 19.38], [1.37, 3.85, 19.4], [4.1, 5.76, 21.3], [0.0, 7.72, 21.31], [0.0, 3.84, 21.31], [4.1, 1.92, 21.33], [1.37, 3.83, 23.23], [2.74, 5.79, 23.25], [2.74, 1.91, 23.25], [1.37, 7.75, 23.27], [4.1, 1.89, 25.16], [0.01, 3.84, 25.2], [-0.01, 7.73, 25.19], [4.1, 5.8, 25.21], [1.28, 7.71, 27.16], [2.68, 1.9, 27.11], [2.66, 5.8, 27.1], [1.33, 3.87, 27.21], [4.48, 5.8, 28.51], [0.21, -0.02, 29.35], [0.07, 3.86, 29.2], [4.51, 1.89, 28.56], [0.53, 3.8, 6.54], [3.62, 5.8, 6.53], [3.58, 1.84, 6.56], [0.48, 7.72, 6.57], [1.41, 11.55, 7.75], [2.72, 13.53, 7.77], [2.72, 9.62, 7.78], [1.35, 15.47, 7.79], [4.11, 9.61, 9.67], [0.01, 11.57, 9.68], [5.47, 15.44, 9.7], [4.1, 13.53, 9.71], [1.37, 15.42, 11.6], [2.73, 9.63, 11.62], [2.74, 13.5, 11.63], [1.37, 11.59, 11.65], [4.1, 13.48, 13.54], [0.0, 15.44, 13.56], [0.0, 11.56, 13.56], [4.1, 9.64, 13.58], [1.37, 11.55, 15.48], [2.74, 13.51, 15.5], [2.74, 9.63, 15.5], [1.37, 15.46, 15.52], [4.1, 9.62, 17.42], [0.0, 11.58, 17.44], [5.47, 15.45, 17.44], [4.1, 13.54, 17.46], [1.37, 15.44, 19.36], [2.74, 9.65, 19.38], [2.74, 13.52, 19.38], [1.37, 11.61, 19.4], [4.1, 13.51, 21.3], [0.0, 15.47, 21.31], [0.0, 11.6, 21.31], [4.1, 9.68, 21.33], [1.37, 11.58, 23.23], [2.74, 13.54, 23.25], [2.74, 9.67, 23.25], [1.37, 15.5, 23.27], [4.11, 9.65, 25.17], [0.03, 11.6, 25.21], [-0.01, 15.48, 25.19], [4.11, 13.56, 25.21], [1.29, 15.46, 27.15], [2.71, 9.64, 27.12], [2.68, 13.57, 27.1], [1.38, 11.62, 27.21], [4.5, 13.58, 28.52], [0.22, 7.66, 29.36], [5.54, 11.62, 29.16], [4.54, 9.61, 28.59], [0.53, 11.55, 6.54], [3.62, 13.56, 6.53], [3.58, 9.59, 6.56], [0.48, 15.48, 6.57], [4.89, 5.43, 54.15], [3.98, 3.88, 52.57], [4.89, 5.43, 51.0], [3.98, 3.88, 47.95], [4.89, 5.43, 46.37], [3.98, 3.88, 44.8], [4.88, 5.43, 41.67], [3.97, 3.88, 40.1], [4.88, 5.43, 38.52], [3.95, 3.88, 35.36], [4.87, 5.43, 33.79], [3.94, 3.88, 32.21], [4.89, 8.53, 54.15], [3.98, 6.98, 52.57], [4.89, 8.53, 51.0], [3.98, 6.98, 47.95], [4.89, 8.53, 46.37], [3.98, 6.98, 44.8], [4.88, 8.54, 41.67], [3.97, 6.98, 40.1], [4.88, 8.53, 38.52], [3.96, 6.97, 35.38], [4.88, 8.53, 33.82], [3.95, 6.99, 32.23], [2.16, 6.98, 54.15], [1.24, 5.43, 52.57], [2.16, 6.98, 51.0], [1.24, 5.43, 47.95], [2.16, 6.98, 46.37], [1.24, 5.43, 44.8], [2.15, 6.98, 41.67], [1.23, 5.43, 40.1], [2.15, 6.98, 38.52], [1.21, 5.43, 35.37], [2.13, 6.98, 33.81], [1.22, 5.44, 32.21], [4.89, 11.63, 54.15], [3.98, 10.08, 52.57], [4.89, 11.63, 51.0], [3.98, 10.08, 47.95], [4.89, 11.64, 46.37], [3.98, 10.09, 44.8], [4.88, 11.64, 41.67], [3.97, 10.09, 40.1], [4.88, 11.64, 38.52], [3.97, 10.08, 35.41], [4.89, 11.64, 33.83], [3.96, 10.09, 32.25], [2.16, 10.08, 54.15], [1.24, 8.53, 52.57], [2.16, 10.08, 51.0], [1.24, 8.53, 47.95], [2.16, 10.08, 46.37], [1.24, 8.53, 44.8], [2.15, 10.09, 41.67], [1.23, 8.54, 40.1], [2.15, 10.09, 38.52], [1.22, 8.52, 35.4], [2.14, 10.09, 33.85], [1.23, 8.56, 32.26], [4.89, 14.73, 54.15], [3.98, 13.18, 52.57], [4.89, 14.73, 51.0], [3.98, 13.19, 47.95], [4.89, 14.74, 46.37], [3.98, 13.19, 44.8], [4.88, 14.74, 41.67], [3.97, 13.19, 40.1], [4.88, 14.74, 38.52], [3.97, 13.19, 35.41], [4.88, 14.74, 33.82], [3.96, 13.18, 32.25], [2.16, 13.18, 54.15], [1.24, 11.63, 52.57], [2.16, 13.18, 51.0], [1.24, 11.64, 47.95], [2.16, 13.19, 46.37], [1.24, 11.64, 44.8], [2.15, 13.19, 41.67], [1.23, 11.64, 40.1], [2.15, 13.19, 38.52], [1.22, 11.63, 35.43], [2.14, 13.18, 33.85], [1.24, 11.64, 32.27], [4.89, 2.33, 54.15], [3.98, 0.77, 52.57], [4.89, 2.33, 51.0], [3.98, 0.78, 47.95], [4.89, 2.33, 46.37], [3.98, 0.78, 44.8], [4.88, 2.33, 41.67], [3.97, 0.78, 40.1], [4.88, 2.33, 38.52], [3.96, 0.79, 35.38], [4.87, 2.33, 33.79], [3.95, 0.77, 32.23], [2.16, 0.77, 54.15], [1.24, 14.73, 52.57], [2.16, 0.77, 51.0], [1.24, 14.74, 47.95], [2.16, 0.78, 46.37], [1.24, 14.74, 44.8], [2.15, 0.78, 41.67], [1.23, 14.74, 40.1], [2.15, 0.78, 38.52], [1.22, 14.75, 35.41], [2.13, 0.78, 33.82], [1.23, 14.72, 32.27], [2.16, 3.88, 54.15], [1.24, 2.32, 52.57], [2.16, 3.88, 51.0], [1.24, 2.33, 47.95], [2.16, 3.88, 46.37], [1.24, 2.33, 44.8], [2.15, 3.88, 41.67], [1.23, 2.33, 40.1], [2.15, 3.88, 38.52], [1.21, 2.34, 35.38], [2.13, 3.88, 33.79], [1.22, 2.32, 32.22]], "largest_force_eV_per_A": 0.051}, "notes_on_the_results": {"warnings": ["Alone, the slab of Si₃Ge has states deep in its gap, as a face that isn't fully reconstructed does. Its bare levels, the dipole and the work may therefore be far from a real surface's, and so may the line-up where the crystals hardly bond.", "The joined cell has next to no gap in r²SCAN, so the offsets depend on how the states there are filled."]}, "run_times": ["structure search with the learned potential PET-MAD and D3 (224 atoms): 583 s on 16 vCPUs (AMD EPYC).", "r²SCAN+rVV10 potentials and edges of a bulk crystal in our DFT code, 2 runs (4 to 6 atoms): 4 to 7 s each on 16 vCPUs (AMD EPYC).", "HSE06 band edges of a bulk crystal in our DFT code, 2 runs (4 to 6 atoms): 7 to 10 s each on 16 vCPUs (AMD EPYC).", "r²SCAN+rVV10 relaxation of a slab in our DFT code, 3 runs (104 to 224 atoms): 133 to 1,212 s each on 16 vCPUs (Intel Xeon).", "r²SCAN+rVV10 single point of a slab in our DFT code, 3 runs (104 to 224 atoms): 76 to 514 s each on 16 vCPUs (Intel Xeon)."]}